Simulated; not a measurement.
{"material": "R-3m Bi₄Se₃(0001) on P4/nmm SmSF(001)", "family": "metals on semiconductors and insulators", "design": {"substrate": "SmSF", "film": "Bi4Se3", "fit": 1}, "method": "One abrupt interface between two stoichiometric slabs in vacuum, at 0 K, with the film strained to the substrate. Indices are on the axes of each space group's standard setting. Each crystal was relaxed beforehand in r²SCAN+rVV10 in VASP. The learned potential PET-MAD ranked its faces and endings, and with D3 chose the arrangement, and but for magnetic metals and some other magnets set the film's thinning and inner displacements and each slab's far face, which DFT holds as they are. r²SCAN+rVV10 in our DFT code (PAW, 480 eV, dipole correction) relaxed up to 6 Å on each side of the interface, and the same atoms of each slab alone, for up to three pairs of endings. The values are those of the pair with the highest work of separation less the cost of its two cuts, which is the potential's less what the bare slabs gain in DFT. Band edges are those of the unstrained bulk crystals in HSE06, plus any spin–orbit shift from r²SCAN in VASP, lined up by the atoms' potentials in each slab's middle, and followed to the interface along any field there.", "check_against_measurements": {"summary": "The barriers were compared with published measurements on 249 pairs, whatever face was measured and with a pair's two barriers related by its measured gap, and were 0.45 eV off for electrons and 0.53 for holes (root mean square), with the largest misses on wide gaps. Their differences between two substrates under one metal beat predicting none, though for electrons only narrowly without the gaps of over 5 eV, but those between two metals on one substrate didn't: they were 0.44 eV off against 0.38, though 70% of those measured at 0.2 eV or more had the right sign. The works were compared with those of 62 pairs, mostly from liquid drops on ceramics or glass and then raised by 28% (the median by which the solid metals' calculated surface energies exceed their liquids' measured surface tensions), and were 0.76 J/m² too high on average, most of all on nitrides, SiC and diamond, and their differences were worse than predicting none (1.04 against 0.54 J/m²). The dipole is unchecked. Where two metals' barriers were calculated to differ by 0.65 eV or more, the measured difference was typically a third of that, so a ranking of metals is the calculation's, and may not hold in real contacts. The 25 electron barriers that were calculated at 0.6 eV or less, with 1.5 eV or more for holes, were 0.5 eV too low on average. About a fifth of the library was added after this comparison: most of its magnets, ordered alloys and semimetals, every crystal of over 24 atoms, and those with Pr, Nd or a noble gas. Eleven electron barriers with those metals, seven of them Cr's, were then 0.77 eV off, or 0.43 without Cr on BN, which was 2.2 eV too low. Three more were stopped unfinished.", "properties": {"electron barrier": {"bar": "missed, with an error in a change of substrate of 0.63 eV, against a bar of 0.40 and 1.31 for predicting no change", "least_change_taken_as_resolved": "0.65 eV"}, "hole barrier": {"bar": "missed, with an error in a change of substrate of 0.80 eV, against a bar of 0.40 and 1.71 for predicting no change", "least_change_taken_as_resolved": "0.8 eV"}}, "failed": {"a barrier's change between two metals on one substrate": "an error of 0.44 eV, against a bar of 0.40 and 0.38 for predicting no change", "work of separation": "an error in a change of 1.04 J/m², against a bar of 0.45 and 0.54 for predicting no change"}}, "known_limit": "Against measurements of liquid metals on crystals with a gap, this method's works of separation did worse than predicting no change. They are those of ideal, clean faces, and can be many times the measured ones, above all on diamond, SiC and nitrides. Where our DFT code holds a lanthanide's 4f shell in the core, it uses pslibrary's PAW files with an added f projector. That projector was set by agreement with VASP, so a repeat in VASP isn't wholly independent.", "warnings": ["The 4f electrons of Sm are held in the core, as for a trivalent atom, by pslibrary's PAW files with an added f projector that was set by agreement with VASP.", "Nothing tests how far the two crystals would react in time, or whether this interface could be grown. Other faces, endings or oxygen contents can give very different values."], "caution": "Some of these results are doubtful; see the notes after them.", "substrate": {"formula": "SmSF", "space_group": "P4/nmm", "lattice_lengths_A": [3.866, 3.866, 6.854], "face": "(001)", "cells_in_the_ending": 1, "outer_planes_before_relaxing": "S, Sm at 0.9 Å, F₂ at 2.4 Å", "on_the_relaxed_bare_face": "each element's outermost atom lies at a depth of 0.0 Å for S, 0.9 Å for Sm and 2.5 Å for F", "hse06_gap_eV": 2.04, "r2scan_rvv10_gap_without_spin_orbit_coupling_eV": 1.6, "spin_orbit_coupling_included": true, "bare_ionisation_energy_eV": 7.13, "bare_electron_affinity_eV": 5.09}, "film": {"formula": "Bi4Se3", "space_group": "R-3m", "lattice_lengths_A": [4.275, 4.275, 40.73], "face": "(0001)", "cells_in_the_ending": 1, "outer_planes_before_relaxing": "Bi, Bi at 1.7 Å", "on_the_relaxed_bare_face": "each element's outermost atom lies at a depth of 0.0 Å for Bi and 4.0 Å for Se", "note": "The lattice lengths are the unstrained crystal's, and the bare levels the strained film's.", "bare_work_function_eV": 4.61}, "fit": "7 cells of Bi₄Se₃(0001) on 8 of SmSF(001), with [10-10] along [100], in 119.6 Å² and 193 atoms; the film is strained by +4.4% and +3.4% in the plane and −6.2% along its normal", "values": {"electron_barrier_eV": 0.08, "hole_barrier_eV": 1.96, "work_of_separation_J_per_m2": 0.39, "shortest_distance_across_A": 3.39, "interface_dipole_eV": -0.57}, "standard_errors": {"electron_barrier_eV": 0.2, "hole_barrier_eV": 0.2, "interface_dipole_eV": 0.2}, "definitions": {"electron_barrier_eV": "The substrate's conduction edge less the Fermi level.", "hole_barrier_eV": "The Fermi level less the substrate's valence edge.", "work_of_separation_J_per_m2": "The energy to part the interface into two relaxed slabs, with the film still strained.", "shortest_distance_across_A": "The shortest distance between an atom of the substrate and one of the film.", "interface_dipole_eV": "How far joining raises the film's levels against the substrate's, from where a common vacuum level puts them.", "standard_errors": "Rough allowances for tied endings, a field in a slab, charge in r²SCAN's bands or a semimetal's gap on the k-mesh. They aren't statistical, and leave out the method's own error."}, "search": ["the learned potential PET-MAD, with D3's dispersion, relaxed 32 placings of 2 pairs of endings, and has a work of separation of 0.42 J/m² for this one", "SmSF ends, before relaxing and in one cell of its face, in S, Sm at 0.9 Å, F₂ at 2.4 Å", "Bi₄Se₃ ends, before relaxing and in one cell of its face, in Bi, Bi at 1.7 Å", "the potential has no spin, and was given Y in place of Sm"], "other_endings": ["in the same DFT with Bi₄Se₃ ending in Se, Bi at 1.5 Å, which ranks 0.04 J/m² behind: electron barrier 0.59 eV, hole barrier 1.45 eV, dipole −0.31 eV and work of separation 0.36 J/m², with a bare work function of 5.38 eV for Bi₄Se₃ and Se–S nearest across (its joined cell's furthest atom, of Se, moved 0.21 Å)"], "bonding": "shortest distance across 3.39 Å (Bi–S, the film's atom first); contacts within 1.17 times their covalent radii and 0.7 Å of both atoms' shortest: Bi–Sm 4.2 per nm² at 3.67–3.87 Å", "structure": {"cell_A": [[-7.732, 0.0, 0.0], [-3.866, -15.465, 0.0], [0.0, 0.0, 44.8]], "symbols": "S Sm F F Sm S S Sm F F Sm S S Sm F F Sm S S Sm F F Sm S S Sm F F Sm S S Sm F F Sm S S Sm F F Sm S S Sm F F Sm S S Sm F F Sm S S Sm F F Sm S S Sm F F Sm S S Sm F F Sm S S Sm F F Sm S S Sm F F Sm S S Sm F F Sm S S Sm F F Sm S S Sm F F Sm S S Sm F F Sm S S Sm F F Sm S S Sm F F Sm S S Sm F F Sm S S Sm F F Sm S S Sm F F Sm S S Sm F F Sm S Se Bi Se Bi Se Bi Bi Se Bi Se Bi Se Bi Bi Se Bi Se Bi Se Bi Bi Se Bi Se Bi Se Bi Bi Se Bi Se Bi Se Bi Bi Se Bi Se Bi Se Bi Bi Se Bi Se Bi Se Bi Bi", "substrate_atoms": 144, "positions_from_the_learned_potential_A": [[-5.79, -11.6, 6.61], [-7.72, -9.67, 7.54], [-7.72, -11.6, 9.04], [-5.8, -9.67, 9.04], [-5.8, -11.6, 10.57], [-7.73, -9.67, 11.37], [-5.8, -11.6, 13.39], [-7.73, -9.67, 14.25], [-7.73, -11.6, 15.81], [-5.8, -9.67, 15.81], [-5.8, -11.6, 17.37], [-7.73, -9.67, 18.22], [-5.8, -11.6, 20.24], [-7.74, -9.67, 21.04], [-7.73, -11.6, 22.58], [-5.8, -9.66, 22.58], [-5.8, -11.61, 24.08], [-7.74, -9.68, 25.0], [-5.79, -7.73, 6.61], [-7.72, -5.8, 7.54], [-7.72, -7.73, 9.04], [-5.8, -5.8, 9.04], [-5.8, -7.73, 10.57], [-7.73, -5.8, 11.37], [-5.8, -7.73, 13.39], [-7.73, -5.8, 14.25], [-7.73, -7.73, 15.81], [-5.8, -5.8, 15.81], [-5.8, -7.73, 17.37], [-7.73, -5.8, 18.22], [-5.8, -7.73, 20.24], [-7.74, -5.8, 21.04], [-7.73, -7.74, 22.59], [-5.8, -5.8, 22.58], [-5.81, -7.74, 24.04], [-7.73, -5.8, 25.01], [-5.79, -3.87, 6.61], [-7.72, -1.94, 7.54], [-7.72, -3.87, 9.04], [-5.8, -1.93, 9.04], [-5.8, -3.87, 10.57], [-7.73, -1.93, 11.37], [-5.8, -3.87, 13.39], [-7.73, -1.93, 14.25], [-7.73, -3.87, 15.81], [-5.8, -1.93, 15.81], [-5.8, -3.87, 17.37], [-7.73, -1.93, 18.22], [-5.8, -3.87, 20.24], [-7.74, -1.93, 21.03], [-7.73, -3.87, 22.59], [-5.8, -1.93, 22.58], [-5.8, -3.87, 24.03], [-7.73, -1.93, 25.02], [-9.66, -11.6, 6.61], [-3.86, -9.67, 7.54], [-3.86, -11.6, 9.04], [-9.66, -9.67, 9.04], [-9.67, -11.6, 10.57], [-3.87, -9.67, 11.37], [-9.67, -11.6, 13.39], [-3.87, -9.67, 14.25], [-3.87, -11.6, 15.81], [-9.67, -9.67, 15.81], [-9.67, -11.6, 17.37], [-3.87, -9.67, 18.22], [-9.67, -11.6, 20.24], [-3.86, -9.67, 21.04], [-3.87, -11.59, 22.58], [-9.66, -9.67, 22.58], [-9.67, -11.6, 24.08], [-3.87, -9.65, 24.99], [-9.66, -7.73, 6.61], [-3.86, -5.8, 7.54], [-3.86, -7.73, 9.04], [-1.93, -5.8, 9.04], [-1.94, -7.73, 10.57], [-3.87, -5.8, 11.37], [-1.93, -7.73, 13.39], [-3.87, -5.8, 14.25], [-3.87, -7.73, 15.81], [-1.93, -5.8, 15.81], [-1.93, -7.73, 17.37], [-3.87, -5.8, 18.22], [-1.93, -7.73, 20.24], [-3.86, -5.8, 21.04], [-3.87, -7.73, 22.58], [-1.92, -5.8, 22.58], [-1.94, -7.73, 24.1], [-3.86, -5.79, 24.98], [-1.93, -3.87, 6.61], [-3.86, -1.94, 7.54], [-3.86, -3.87, 9.04], [-1.93, -1.93, 9.04], [-1.94, -3.87, 10.57], [-3.87, -1.93, 11.37], [-1.93, -3.87, 13.39], [-3.87, -1.93, 14.25], [-3.87, -3.87, 15.81], [-1.93, -1.93, 15.81], [-1.93, -3.87, 17.37], [-3.87, -1.93, 18.22], [-1.93, -3.87, 20.24], [-3.86, -1.93, 21.04], [-3.87, -3.87, 22.57], [-1.92, -1.93, 22.58], [-1.93, -3.87, 24.11], [-3.86, -1.94, 24.98], [-5.79, -15.46, 6.61], [-7.72, -13.54, 7.54], [-3.86, -0.0, 9.04], [-5.8, -13.53, 9.04], [-5.8, -15.46, 10.57], [-7.73, -13.53, 11.37], [-1.93, 0.0, 13.39], [-7.73, -13.53, 14.25], [-3.87, 0.0, 15.81], [-5.8, -13.53, 15.81], [-1.93, 0.0, 17.37], [-7.73, -13.53, 18.22], [-1.93, 0.0, 20.24], [-7.73, -13.53, 21.04], [-3.87, -0.0, 22.58], [-5.8, -13.53, 22.58], [-1.94, -0.01, 24.11], [-7.73, -13.55, 24.99], [-9.66, -15.46, 6.61], [-3.86, -13.54, 7.54], [-7.72, -0.0, 9.04], [-9.66, -13.53, 9.04], [-9.67, -15.46, 10.57], [-3.87, -13.53, 11.37], [-5.8, 0.0, 13.39], [-3.87, -13.53, 14.25], [0.0, 0.0, 15.81], [-9.67, -13.53, 15.81], [-5.8, 0.0, 17.37], [-3.87, -13.53, 18.22], [-5.8, 0.0, 20.24], [-3.87, -13.53, 21.04], [-11.59, -15.46, 22.59], [-9.67, -13.53, 22.58], [-9.67, -15.46, 24.03], [-3.87, -13.52, 25.0], [-5.75, -14.96, 38.19], [-0.58, -1.7, 36.83], [-7.02, -3.91, 35.01], [-1.86, -3.92, 33.28], [-0.55, -1.71, 31.86], [-7.05, -3.92, 29.37], [-5.75, -15.0, 27.74], [-5.75, -1.7, 38.19], [-4.45, -3.91, 36.83], [-3.16, -6.12, 35.01], [-5.73, -6.13, 33.28], [-4.44, -3.92, 31.87], [-3.14, -6.11, 29.43], [-5.69, -1.69, 27.81], [-5.75, -6.12, 38.19], [-4.45, -8.33, 36.83], [-3.16, -10.54, 35.01], [-5.73, -10.55, 33.28], [-4.44, -8.33, 31.87], [-3.17, -10.5, 29.4], [-5.7, -6.15, 27.81], [-1.88, -3.91, 38.19], [-8.32, -6.12, 36.83], [-7.02, -8.33, 35.01], [-9.59, -8.34, 33.28], [-8.29, -6.13, 31.86], [-7.05, -8.38, 29.36], [-1.89, -3.91, 27.76], [-5.75, -10.54, 38.19], [-4.45, -12.75, 36.83], [-10.89, -14.96, 35.01], [-5.73, -14.96, 33.28], [-4.43, -12.75, 31.86], [-10.91, -14.91, 29.35], [-5.73, -10.61, 27.76], [-9.61, -8.33, 38.19], [-8.32, -10.54, 36.83], [-7.02, -12.75, 35.01], [-9.59, -12.75, 33.28], [-8.3, -10.55, 31.86], [-7.03, -12.79, 29.4], [-9.62, -8.29, 27.75], [-9.61, -12.75, 38.19], [-8.32, -14.96, 36.83], [-3.16, -1.71, 35.01], [-5.73, -1.71, 33.28], [-8.3, -14.97, 31.87], [-3.13, -1.71, 29.44], [-9.58, -12.68, 27.76]], "relaxed_positions_A": [[-5.79, -11.6, 6.61], [-7.72, -9.67, 7.54], [-7.72, -11.6, 9.04], [-5.8, -9.67, 9.04], [-5.8, -11.6, 10.57], [-7.73, -9.67, 11.37], [-5.8, -11.6, 13.39], [-7.73, -9.67, 14.25], [-7.73, -11.6, 15.81], [-5.8, -9.67, 15.81], [-5.8, -11.6, 17.37], [-7.73, -9.67, 18.22], [-5.8, -11.6, 20.24], [-7.73, -9.67, 21.1], [-7.73, -11.6, 22.66], [-5.8, -9.67, 22.65], [-5.8, -11.6, 24.21], [-7.73, -9.67, 25.13], [-5.79, -7.73, 6.61], [-7.72, -5.8, 7.54], [-7.72, -7.73, 9.04], [-5.8, -5.8, 9.04], [-5.8, -7.73, 10.57], [-7.73, -5.8, 11.37], [-5.8, -7.73, 13.39], [-7.73, -5.8, 14.25], [-7.73, -7.73, 15.81], [-5.8, -5.8, 15.81], [-5.8, -7.73, 17.37], [-7.73, -5.8, 18.22], [-5.8, -7.73, 20.24], [-7.74, -5.8, 21.1], [-7.73, -7.73, 22.66], [-5.8, -5.8, 22.64], [-5.8, -7.73, 24.18], [-7.73, -5.8, 25.13], [-5.79, -3.87, 6.61], [-7.72, -1.94, 7.54], [-7.72, -3.87, 9.04], [-5.8, -1.93, 9.04], [-5.8, -3.87, 10.57], [-7.73, -1.93, 11.37], [-5.8, -3.87, 13.39], [-7.73, -1.93, 14.25], [-7.73, -3.87, 15.81], [-5.8, -1.93, 15.81], [-5.8, -3.87, 17.37], [-7.73, -1.93, 18.22], [-5.8, -3.87, 20.24], [-7.74, -1.93, 21.1], [-7.73, -3.87, 22.65], [-5.8, -1.93, 22.64], [-5.8, -3.87, 24.16], [-7.73, -1.93, 25.13], [-9.66, -11.6, 6.61], [-3.86, -9.67, 7.54], [-3.86, -11.6, 9.04], [-9.66, -9.67, 9.04], [-9.67, -11.6, 10.57], [-3.87, -9.67, 11.37], [-9.67, -11.6, 13.39], [-3.87, -9.67, 14.25], [-3.87, -11.6, 15.81], [-9.67, -9.67, 15.81], [-9.67, -11.6, 17.37], [-3.87, -9.67, 18.22], [-9.67, -11.6, 20.24], [-3.86, -9.67, 21.1], [-3.87, -11.6, 22.66], [-9.67, -9.67, 22.65], [-9.67, -11.6, 24.21], [-3.87, -9.65, 25.12], [-9.66, -7.73, 6.61], [-3.86, -5.8, 7.54], [-3.86, -7.73, 9.04], [-1.93, -5.8, 9.04], [-1.94, -7.73, 10.57], [-3.87, -5.8, 11.37], [-1.93, -7.73, 13.39], [-3.87, -5.8, 14.25], [-3.87, -7.73, 15.81], [-1.93, -5.8, 15.81], [-1.93, -7.73, 17.37], [-3.87, -5.8, 18.22], [-1.93, -7.73, 20.24], [-3.86, -5.8, 21.1], [-3.87, -7.73, 22.65], [-1.93, -5.8, 22.65], [-1.93, -7.73, 24.22], [-3.87, -5.79, 25.1], [-1.93, -3.87, 6.61], [-3.86, -1.94, 7.54], [-3.86, -3.87, 9.04], [-1.93, -1.93, 9.04], [-1.94, -3.87, 10.57], [-3.87, -1.93, 11.37], [-1.93, -3.87, 13.39], [-3.87, -1.93, 14.25], [-3.87, -3.87, 15.81], [-1.93, -1.93, 15.81], [-1.93, -3.87, 17.37], [-3.87, -1.93, 18.22], [-1.93, -3.87, 20.24], [-3.86, -1.93, 21.1], [-3.87, -3.87, 22.64], [-1.93, -1.93, 22.65], [-1.93, -3.87, 24.22], [-3.87, -1.94, 25.1], [-5.79, -15.46, 6.61], [-7.72, -13.54, 7.54], [-3.86, -0.0, 9.04], [-5.8, -13.53, 9.04], [-5.8, -15.46, 10.57], [-7.73, -13.53, 11.37], [-1.93, 0.0, 13.39], [-7.73, -13.53, 14.25], [-3.87, 0.0, 15.81], [-5.8, -13.53, 15.81], [-1.93, 0.0, 17.37], [-7.73, -13.53, 18.22], [-1.93, 0.0, 20.24], [-7.73, -13.53, 21.1], [-3.87, -0.0, 22.65], [-5.8, -13.53, 22.65], [-1.93, -0.0, 24.22], [-7.73, -13.54, 25.12], [-9.66, -15.46, 6.61], [-3.86, -13.54, 7.54], [-7.72, -0.0, 9.04], [-9.66, -13.53, 9.04], [-9.67, -15.46, 10.57], [-3.87, -13.53, 11.37], [-5.8, 0.0, 13.39], [-3.87, -13.53, 14.25], [0.0, 0.0, 15.81], [-9.67, -13.53, 15.81], [-5.8, 0.0, 17.37], [-3.87, -13.53, 18.22], [-5.8, 0.0, 20.24], [-3.87, -13.53, 21.1], [-11.6, -15.46, 22.65], [-9.67, -13.53, 22.65], [-9.67, -15.47, 24.18], [-3.87, -13.53, 25.13], [-5.72, -14.95, 38.26], [-0.55, -1.7, 36.9], [-6.99, -3.91, 35.08], [-1.83, -3.92, 33.35], [-0.52, -1.7, 31.92], [-7.05, -3.92, 29.51], [-5.75, -15.01, 27.9], [-5.72, -1.7, 38.26], [-4.42, -3.91, 36.9], [-3.13, -6.12, 35.08], [-5.7, -6.12, 33.35], [-4.4, -3.92, 31.93], [-3.13, -6.11, 29.59], [-5.69, -1.67, 27.95], [-5.72, -6.12, 38.26], [-4.42, -8.33, 36.9], [-3.13, -10.54, 35.08], [-5.7, -10.54, 33.35], [-4.4, -8.33, 31.93], [-3.16, -10.49, 29.56], [-5.69, -6.18, 27.95], [-1.85, -3.91, 38.26], [-8.29, -6.12, 36.9], [-6.99, -8.33, 35.08], [-9.56, -8.33, 33.35], [-8.25, -6.13, 31.92], [-7.04, -8.39, 29.53], [-1.89, -3.91, 27.89], [-5.72, -10.54, 38.26], [-4.42, -12.75, 36.9], [-10.86, -14.96, 35.08], [-5.7, -14.96, 33.35], [-4.39, -12.74, 31.92], [-10.91, -14.91, 29.52], [-5.72, -10.63, 27.92], [-9.58, -8.33, 38.26], [-8.29, -10.54, 36.9], [-6.99, -12.75, 35.08], [-9.56, -12.75, 33.35], [-8.26, -10.56, 31.92], [-7.03, -12.8, 29.57], [-9.61, -8.28, 27.9], [-9.58, -12.75, 38.26], [-8.29, -14.96, 36.9], [-3.13, -1.7, 35.08], [-5.7, -1.71, 33.35], [-8.27, -14.97, 31.93], [-3.13, -1.72, 29.59], [-9.58, -12.67, 27.92]], "largest_force_eV_per_A": 0.023}, "notes_on_the_results": {"warnings": ["The Fermi level has reached r²SCAN's own conduction band, whose carriers hold it back, so the barriers are less sure. The edges are read just behind the relaxed atoms.", "Bi₄Se₃ has few states at its Fermi level, which its faces, strain or doping can therefore move, and it's calculated without spin–orbit coupling. On this k-mesh its slab shows a gap of 0.22 eV, within which that level is unsure, and the standard errors allow half of it."]}, "run_times": ["structure search with the learned potential PET-MAD and D3 (193 atoms): 387 s on 16 vCPUs (AMD EPYC).", "r²SCAN+rVV10 potentials and edges of a bulk crystal in our DFT code (6 atoms): 4 s on 16 vCPUs (AMD EPYC).", "HSE06 band edges of a bulk crystal in our DFT code (6 atoms): 72 s on 16 vCPUs (Intel Xeon).", "r²SCAN+rVV10 relaxation of a slab in our DFT code, 5 runs (49 to 193 atoms): 25 to 2,594 s each on 16 vCPUs (AMD EPYC, Intel Xeon).", "r²SCAN+rVV10 single point of a slab in our DFT code, 3 runs (144 to 193 atoms): 215 to 594 s each on 60 vCPUs (AMD EPYC, Intel Xeon).", "r²SCAN+rVV10 single point of a slab in our DFT code, 2 runs (49 atoms): 74 to 126 s each on 16 vCPUs (AMD EPYC)."]}